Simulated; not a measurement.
{"series": "Adsorption of OHx on hydroxylated monoclinic ZrO₂(-111), with 4.5 bridging OH per nm²", "what_changes": "the number of H", "about": "These values are gathered from the members' own records, and the series may have further members that aren't given here. A pair of members is compared in the methods that have both. The methods disagree on it if two put it in opposite orders, each by more than any stated margin, and it's otherwise too close to tell if one is within that margin. Signs are counted likewise. A percentage is null where the mean size is within the margin. Agreement between methods doesn't show that they're right.", "quantities": [{"quantity": "adsorption energy, in eV", "methods_and_checks": ["Plane-wave PAW DFT, with one adsorbate in a periodic slab's cell. A learned potential proposed the poses, r²SCAN+rVV10 relaxed the best, and the other functionals took its lowest structure, which they relaxed again on metals and left as it was elsewhere, so another form may be lower in them. Each value is for the lowest structure found in which the adsorbate stays whole, counted from the clean slab and the free adsorbate, and is negative for binding. A member that reacted in every start, or in effect in its lowest structure, is missing. Reactions weren't searched for and no barrier was calculated, so a member with no remark on a lower product may be only metastable too. Members can also differ in their cell, as each one's coverage shows, and unlike surfaces in their slab's thickness and in how fully they're ended."], "members": [{"member": "O", "note": "0.8 per nm²; O bonded to the surface's Zr at 2.19 Å, with 1 Zr–O bond of the slab opened, reaching below the outermost atoms; its class is unchecked against measurements", "r²SCAN+rVV10": -2.66, "rev-vdW-DF2": -2.92, "RPBE-D3": -2.41, "HSE06-D3": -2.45, "ωB97M-V": -2.52}, {"member": "OH", "note": "0.8 per nm²; O bonded to the surface's Zr at 2.35 Å; its class is unchecked against measurements", "r²SCAN+rVV10": -1.64, "rev-vdW-DF2": -1.71, "RPBE-D3": -1.35, "HSE06-D3": -1.38, "ωB97M-V": -1.35}, {"member": "H2O", "note": "0.8 per nm²; O bonded to the surface's Zr at 2.26 Å, hydrogen-bonded, with 1 Zr–O bond of the slab opened; its class is unchecked against measurements", "r²SCAN+rVV10": -1.23, "rev-vdW-DF2": -1.09, "RPBE-D3": -1.0, "HSE06-D3": -1.21, "ωB97M-V": -1.15}], "agreement": {"margin": 0.05, "all methods": {"on_each_member's_sign": {"agree": 3, "disagree": 0}, "on_each_pair's_order": {"agree": 3, "disagree": 0}}, "rev-vdW-DF2 against r²SCAN+rVV10": {"on_each_member's_sign": {"agree": 3, "disagree": 0}, "on_each_pair's_order": {"agree": 3, "disagree": 0}, "mean_difference": -0.0633, "mean_absolute_difference_as_percent_of_the_mean_size": 8.5, "mean_absolute_difference_in_changes_between_members_as_percent_of_their_mean_size": 28.0}, "RPBE-D3 against r²SCAN+rVV10": {"on_each_member's_sign": {"agree": 3, "disagree": 0}, "on_each_pair's_order": {"agree": 3, "disagree": 0}, "mean_difference": 0.257, "mean_absolute_difference_as_percent_of_the_mean_size": 13.9, "mean_absolute_difference_in_changes_between_members_as_percent_of_their_mean_size": 4.2}, "HSE06-D3 against r²SCAN+rVV10": {"on_each_member's_sign": {"agree": 3, "disagree": 0}, "on_each_pair's_order": {"agree": 3, "disagree": 0}, "mean_difference": 0.163, "mean_absolute_difference_as_percent_of_the_mean_size": 8.9, "mean_absolute_difference_in_changes_between_members_as_percent_of_their_mean_size": 16.8}, "ωB97M-V against r²SCAN+rVV10": {"on_each_member's_sign": {"agree": 3, "disagree": 0}, "on_each_pair's_order": {"agree": 3, "disagree": 0}, "mean_difference": 0.17, "mean_absolute_difference_as_percent_of_the_mean_size": 9.2, "mean_absolute_difference_in_changes_between_members_as_percent_of_their_mean_size": 14.7}}}]}